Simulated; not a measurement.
{"formula": "AgMn2InSe4", "space_group": "I-42m", "property": "orbital make-up of the electronic states", "method": {"name": "r²SCAN+rVV10, with Löwdin's projections of the states", "program": "our DFT code", "known_error": "In our tests on 61 crystals, our DFT code and VASP agreed within 0.05 eV on a centre and 1 point on a share nine times in ten, but another choice of orbitals often changes a share by 10 to 60% of itself, and typically moves a centre by 0.1 eV, or by 0.3 for an early metal's d and 0.7 for a metal's p."}, "notes": ["Our DFT code projects the states on free atoms' orbitals, made orthogonal by Löwdin's method, and our own script averages over energy, so counts and shares are approximate.", "A shell's centre is the mean energy of the middle 80% of its filled states, over all its element's atoms, and its marks are the means around their 10% and 90% points. Its count includes its share of the bonds, so a formally empty shell has one too.", "Energies are from the valence-band top, and states are counted down to −12 eV, or −17 for In 5s, In 5p and Se 4p. A shell may have gaps between its marks, so its centre is a mean and needn't be a level. Weight in a distant band can pull a mark far out, and the centre too.", "The shares of the highest filled and the lowest empty state are means over any states that are degenerate with them. Those within 0.3 eV can differ, since a flatter band nearby can outweigh that state.", "These states are calculated without spin–orbit coupling, which would split In 5p and Se 4p.", "The remaining notes are on the crystal's structure and ground state.", "Without a U, the gap in r²SCAN+rVV10 of a compound with moments on an open d shell can be several times too narrow.", "r²SCAN+rVV10 can choose the wrong magnetic order, or give one to a crystal that really has none."], "caution": "Some of these results are doubtful; see the notes after them.", "structure": {"cell": {"a": 5.967, "c": 11.672}, "sites": [["Ag", "2a", 0, 0, 0], ["Mn", "4d", 0, 0.5, 0.25], ["In", "2b", 0, 0, 0.5], ["Se", "8i", 0.2469, 0.2469, 0.368]], "relaxed_in": "r²SCAN+rVV10", "starting_structure": "a guess, made by putting other elements into another crystal's structure, and relaxing or resizing it with learned potentials"}, "values": {"filled_shells": {"Ag 4d": {"electrons_per_atom": 9.8, "centre_eV": -2.92, "lower_mark_eV": -4.0, "upper_mark_eV": -1.0}, "Mn 3d": {"electrons_per_atom": 5.3, "centre_eV": -2.49, "lower_mark_eV": -3.7, "upper_mark_eV": -0.7}, "In 5s": {"electrons_per_atom": 1.0, "centre_eV": -6.28, "lower_mark_eV": -13.0, "upper_mark_eV": -3.5}, "In 5p": {"electrons_per_atom": 1.6, "centre_eV": null, "lower_mark_eV": null, "upper_mark_eV": -1.4}, "Se 4p": {"electrons_per_atom": 4.9, "centre_eV": -2.56, "lower_mark_eV": -4.5, "upper_mark_eV": -0.5}}, "shares_within_0.3_eV_of_the_valence_band_top_percent": {"Se 4p": 61, "Mn 3d": 21, "Ag 4d": 13, "In 5p": 1, "the rest": 3}, "shares_within_0.3_eV_of_the_conduction_band_bottom_percent": {"In 5s": 21, "Se 4p": 15, "Mn 3d": 8, "In 5p": 1, "Ag 4d": 1, "the rest": 54}, "shares_of_the_highest_filled_state_percent": {"Se 4p": 57, "Mn 3d": 30, "Ag 4d": 10, "In 5p": 1, "the rest": 2}, "shares_of_the_lowest_empty_state_percent": {"In 5s": 22, "Se 4p": 12, "Mn 3d": 2, "Ag 4d": 1, "the rest": 64}}, "ground_state": {"method": "r²SCAN+rVV10", "program": "our DFT code", "energy_above_hull_meV_per_atom": 13, "magnetic_order": "antiferromagnetic"}, "notes_on_the_results": {"notes": ["Part of In 5p lies far down, among the s bands, which pull its lower mark down to −12.6 eV, and can pull its centre too, which comes out at −5.42 eV, so neither is given as a value.", "The rest of the states lies in shells that aren't named, such as most elements' outer s, or in no orbital, as between the atoms. At the conduction-band bottom it is so large that the named shells are a poor description. Most metals' empty p shells aren't projected on, so their neighbours' counts and shares take in part of that weight."]}, "run_times": {"this_property": ["Our DFT code, r²SCAN+rVV10 single point with density of states (8 atoms, 5×5×5 k-mesh, 11×11×11 k-mesh for the density of states, spin-polarised): 67 s on 16 vCPUs (AMD EPYC)."]}}